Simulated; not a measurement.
{"reaction": "Ru(C2H5)Cp(CO)2 + Si(OH)(NH2)3 → Ru(OSi(NH2)3)(C2H5)(CO)2 + CpH", "site": "Si(OH)(NH2)3 stands for a silanol on nitride. The surface is silicon nitride.", "what": "Exchange. It breaks Ru–C and H–O, and makes Ru–O and H–C.", "abbreviations": {"CpH": "cyclopentadiene, C5H6", "Cp": "cyclopentadienyl, C5H5"}, "about": "In area-selective deposition, unwanted growth often starts at a few sites or flaws of the surface that should stay bare. This is one first reaction at such a site, of a precursor, a fragment of one, an inhibitor, a co-reactant or a by-product. The second reactant is a small molecule that stands for one site of a surface, and its other groups only cap the bonds that would go on into the solid. It's free in the gas, so it lacks the solid's stiffness, crowding and neighbouring sites, and a cap that bends round and binds can set a value or a trend. Each molecule is taken as a monomer, though some dimerise, as many of Al's do. The entropies and rates are those of two free molecules, so they don't give a chance of sticking to a surface. The reaction was listed by rule, so the same pair may react faster in another way, and its molecules may never have been made. A complex may be held by a cap, and needn't be the lowest. Formulas show which atoms were joined at the start, and no multiple bonds.", "method": {"program": "PySCF 2.15.1, in Gaussian basis sets with density fitting. Elements beyond Kr have scalar-relativistic core potentials, and lighter ones no relativity.", "search": "The learned potential OrbMol-v2 searched each molecule's shapes, conformers and spins. It sought the path from random guesses with the bonds half made, and by drawing the free molecules together, and followed each saddle down on both sides. Isomers of one complex are taken to interconvert freely.", "structures": "The lowest few forms of each molecule and the lowest path's saddles were relaxed in ωB97X-D3(BJ), in def2-TZVP with def2-SVP on C and H. So were that path's intermediates, and the reactants' complex and the deepest one where the potential binds them by over 34 kJ/mol, in one whole spin. That functional also gave the harmonic vibrations (by finite differences), the dipoles, the Mayer bond orders and the Hirshfeld charges, whose free atoms are spherical, spin-restricted Hartree–Fock ones.", "energies": "Single points on those structures in def2-TZVPD, with no counterpoise correction. ωB97M-V is the main method, and each molecule has the spin that is lowest in it. Open shells are unrestricted, and so is a singlet saddle, pair's complex or molecule with a partly filled d shell, where ωB97X-D3(BJ) finds that lower. Those states were tested for stability only in that functional, from which the others start. The d⁰ molecules of Cr, Ru and Os were tested too, unless a doubt says otherwise, but are taken as open shells only where all four functionals prefer that by 8 kJ/mol or more, since exact exchange favours it. Other singlet molecules are restricted and untested. r²SCAN has no exact exchange, and usually puts barriers too low. Spin–orbit coupling is left out, but for the levels of free O, OH and halogen atoms, which are from separate first-order PBE0 runs in our DFT code.", "thermal_terms": "Ideal gases at 1 bar, of rigid rotors with unscaled harmonic vibrations, each in one conformer. The entropy of modes under about 100 cm⁻¹ is damped by Grimme's formula. All the methods share these terms.", "rates": "Transition-state theory from the free reactants over each saddle, with Eckart's tunnelling. That is in series with their meeting, as hard spheres 5 Å across, and with the products' parting, by detailed balance with such a meeting (or for a single product, with its falling apart at kT/h). They're forward rates, in the limit of high pressure, with any complex in a steady state. An error of 10 kJ/mol changes one eightfold at 300 °C. The shared entropies' error can be tenfold too, and isn't in the spread."}, "known_errors": ["Against measurements on small molecules, ωB97M-V missed three of our five marks. Its reaction enthalpies are off by 7 kJ/mol on average (8%) in 27 cases with no transition metal, which passed, and by 20 (24%) in 14 with one, which missed. Its 16 rates of abstraction are off threefold on average, which passed. Its 12 other rates are off twentyfold, and their changes between like cases by 106%, which missed. The worst are its only two of transition metals: Ti(NMe2)4 with NH3 is ten million times too slow, for no known reason, and Fe(CO)4 with H2, which changes spin, 20,000 times too fast. Its 20 activation energies are off by 7 kJ/mol (42%), which missed. In that order CCSD(T), which lacks that Ti case, is off by 6%, 16%, elevenfold, eightfold and 21%. Four more cases have no calculated rate. Nearly all the rates are of silanes and germanes, and none is of Mo, W, Ru, Rh or Ir, nor of an exchange between centres, a silylation, an addition to an oxo or a transfer of O.", "In 47 random cases with a rate, most of them small, a separate search from other random starts gave one over ten times higher in 1 (2%), by 300,000 times, and over ten times lower in 2.", "DFT refines only the potential's lowest saddle for a stage, unless that fails. ", "No site's model was checked against a measurement on a surface. So a small difference between two sites may be chance."], "molecules": {"Ru(C2H5)Cp(CO)2": {"spin": "singlet", "reacting_bonds": ["Ru–C 2.25 Å, order 0.38; summed over that group's 5 donor atoms, 1.82"], "charges_e": ["Ru +0.33"], "dipole_D": 2.94, "symmetry_number": 1}, "Si(OH)(NH2)3": {"spin": "singlet", "reacting_bonds": ["H–O 0.96 Å, order 0.94"], "dipole_D": 1.44, "symmetry_number": 1}, "Ru(OSi(NH2)3)(C2H5)(CO)2": {"spin": "singlet", "reacting_bonds": ["Ru–O 2.04 Å, order 0.54"], "charges_e": ["Ru +0.40"], "dipole_D": 3.95, "symmetry_number": 1}, "CpH": {"spin": "singlet", "reacting_bonds": ["H–C 1.11 Å, order 0.92"], "dipole_D": 0.49, "symmetry_number": 2}}, "reaction_enthalpy_at_298_K_kJ_mol": {"ωB97M-V": 100.0, "PW6B95-D3(BJ)": 95.0, "PBE0-D3(BJ)": 94.0, "r²SCAN-D4": 76.8, "range": "23.2 kJ/mol, 25% of their mean size", "signs": "agree"}, "of_which_zero_point_kJ_mol": 0.7, "reaction_entropy_at_298_K_J_mol_K": -16.6, "ωB97M-V_reaction_free_energy_at_1_bar_kJ_mol": {"100 °C": 106.6, "200 °C": 109.1, "300 °C": 111.8, "400 °C": 114.7}, "paths": [{"whole_spin": "singlet", "tries": 348, "path": "The lowest found. A lower one may exist.", "stages": [{"saddle_between": "the reactants' complex and the products' complex, by descents on the potential, whose saddle is like this one", "imaginary_mode_cm-1": "1374i", "enthalpy_over_the_free_reactants_at_298_K_kJ_mol": {"ωB97M-V": 78.8, "PW6B95-D3(BJ)": 76.2, "PBE0-D3(BJ)": 64.2, "r²SCAN-D4": 48.1, "range": "30.7 kJ/mol, 46% of their mean size", "signs": "agree"}, "of_which_zero_point_kJ_mol": -4.0, "entropy_at_298_K_J_mol_K": -221.7, "parting": ["Ru–C 2.62 Å, order 0.28; summed over that group's 5 donor atoms, 0.54", "H–O 1.26 Å, order 0.37"], "forming": ["Ru–O 2.15 Å, order 0.36", "H–C 1.39 Å, order 0.51"], "other_bonds_between_the_two": ["Ru–N 2.17 Å, order 0.39"], "charge_on_the_first_reactants_atoms_e": -0.06, "structure_Å": "Ru 0.00 0.00 0.00; C 0.23 -1.12 -1.77; H 0.14 -0.49 -2.66; H -0.61 -1.83 -1.82; C 1.55 -1.89 -1.85; H 1.79 -2.43 -0.92; H 2.40 -1.22 -2.04; H 1.54 -2.63 -2.68; C -0.70 1.29 2.16; H -1.10 2.15 1.62; C 0.65 1.05 2.41; H 1.49 1.65 2.05; C 0.77 -0.06 3.33; H 1.66 -0.26 3.93; C -0.59 -0.34 3.77; H -0.86 -1.08 4.53; C -1.47 0.43 3.04; H -2.56 0.42 3.13; C 1.67 0.76 -0.33; O 2.69 1.22 -0.56; C -0.82 1.31 -1.00; O -1.36 2.11 -1.63; N -1.56 -3.16 2.43; H -1.92 -2.55 3.15; H -1.25 -4.04 2.81; Si -0.75 -2.51 1.08; N -1.77 -1.20 0.39; H -2.30 -1.47 -0.43; H -2.39 -0.76 1.05; N -0.52 -3.82 0.03; H -1.20 -4.56 -0.06; H 0.20 -3.84 -0.67; O 0.62 -1.64 1.24; H 0.78 -1.01 2.31"}], "lowest_complexes_found": [{"what": "the reactants' complex", "enthalpy_over_the_free_reactants_at_298_K_kJ_mol": {"ωB97M-V": -26.2, "PW6B95-D3(BJ)": -25.0, "PBE0-D3(BJ)": -26.1, "r²SCAN-D4": -26.2, "range": "1.2 kJ/mol, 5% of their mean size", "signs": "agree"}, "entropy_at_298_K_J_mol_K": -182.7, "parting": ["Ru–C 2.25 Å, order 0.39; summed over that group's 5 donor atoms, 1.90", "H–O 0.97 Å, order 0.89"], "forming": ["Ru–O 3.63 Å, order 0.00", "H–C 2.67 Å, order 0.00"], "charge_on_the_first_reactants_atoms_e": 0.08}]}], "rates": {"°C": [100, 200, 300, 400], "log10_rate_constant_cm3_per_molecule_and_s": {"ωB97M-V": [-29.1, -26.6, -25.0, -23.8], "PW6B95-D3(BJ)": [-28.7, -26.3, -24.8, -23.6], "PBE0-D3(BJ)": [-27.0, -25.0, -23.7, -22.7], "r²SCAN-D4": [-24.8, -23.2, -22.2, -21.4], "range": [4.3, 3.4, 2.8, 2.4]}, "ωB97M-V_log10_chance_per_collision": [-19.5, -17.1, -15.5, -14.4], "ωB97M-V_limited_at_300_°C_by": "a saddle", "ωB97M-V_tunnelling_factor_at_the_highest_saddle": [1.0, 1.0, 1.0, 1.0]}, "doubts": ["Some of these results are doubtful; see the notes after them."], "notes_on_the_results": {"doubts": ["In the product the new group has bent back and binds the metal again (Ru–N 2.17 Å, order 0.39), which lowers its enthalpy and entropy. A surface may not allow that, unless it's by a neighbouring group of the site itself.", "The highest saddle is also held by another of the model's groups (Ru–N 2.17 Å, order 0.39). Unless that is a neighbouring group of the site itself, a surface may not offer it, so the saddle may lie too low.", "On the potential the singlet saddle's descent towards the reactants stops in a strained form, about 41 kJ/mol over them. The way between the two wasn't sought, so the barrier may be higher."]}, "run_times": ["search over shapes, conformers and spins, with the learned potential OrbMol-v2, 4 runs (11 to 23 atoms): 20 to 273 s each on 4 vCPUs (AMD EPYC, Intel Xeon).", "ωB97X-D3(BJ) relaxations and vibrations, and single points in four functionals, in PySCF, 2 runs (12 to 22 atoms): 212 to 4,046 s each on 8 vCPUs (AMD EPYC).", "ωB97X-D3(BJ) relaxations and vibrations, and single points in four functionals, in PySCF (23 atoms): 6,154 s on 16 vCPUs (AMD EPYC).", "ωB97X-D3(BJ) relaxations and vibrations, and single points in four functionals, in PySCF (11 atoms): 154 s on 4 vCPUs (AMD EPYC).", "search for a reaction's path, with the learned potential OrbMol-v2, 3 runs (34 atoms): 2,828 to 3,290 s each on 16 vCPUs (AMD EPYC).", "ωB97X-D3(BJ) saddle search and vibrations, and single points in four functionals, in PySCF (34 atoms): 4,209 s on 32 vCPUs (AMD EPYC).", "ωB97X-D3(BJ) relaxation of a complex, its vibrations, and single points in four functionals, in PySCF (34 atoms): 6,960 s on 32 vCPUs (AMD EPYC)."]}